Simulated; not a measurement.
{"formula": "Sr3Mo2N6", "space_group": "Imm2", "property": "orbital make-up of the electronic states", "method": {"name": "r²SCAN, with Löwdin's projections of the states", "program": "our DFT code", "known_error": "In our tests on 61 crystals, our DFT code and VASP agreed within 0.05 eV on a centre and 1 point on a share nine times in ten, but another choice of orbitals often changes a share by 10 to 60% of itself, and typically moves a centre by 0.1 eV, or by 0.3 for an early metal's d and 0.7 for a metal's p."}, "notes": ["Our DFT code projects the states on free atoms' orbitals, made orthogonal by Löwdin's method, and our own script averages over energy, so counts and shares are approximate.", "A shell's centre is the mean energy of the middle 80% of its filled states, over all its element's atoms, and its marks are the means around their 10% and 90% points. Its count includes its share of the bonds, so a formally empty shell has one too.", "What a shell has below the lowest energy that is counted, as in the 2s bands of N, O and F, is left out, so its count can be short.", "Energies are from the valence-band top, and states are counted down to −12 eV. A shell may have gaps between its marks, so its centre is a mean and needn't be a level. Weight in a distant band can pull a mark far out, and the centre too.", "The shares of the highest filled and the lowest empty state are means over any states that are degenerate with them. Those within 0.3 eV can differ, since a flatter band nearby can outweigh that state.", "The rest of the states lies in shells that aren't named, such as most elements' outer s, or in no orbital, as between the atoms. Most metals' empty p shells aren't projected on, so their neighbours' counts and shares take in part of that weight.", "The empty d shell of Sr is projected on for the shares, and not for the counts.", "The d shell of Sr is wide enough to take in part of the neighbours' states, so its weight in the filled states can be too high.", "The remaining notes are on the crystal's structure and ground state.", "The gap in r²SCAN is typically 20 to 30% too narrow, by our tests."], "caution": "The crystal's structure or ground state is in some doubt; see the notes after the results.", "structure": {"cell": {"a": 3.575, "b": 20.623, "c": 4.77}, "sites": [["Sr", "2a", 0, 0, 0], ["Sr", "4d", 0, 0.1836, 0.0738], ["Mo", "4d", 0, 0.3939, 0.0537], ["N", "4d", 0, 0.0765, 0.439], ["N", "4d", 0, 0.3074, 0.9941], ["N", "4d", 0, 0.4054, 0.4257]], "relaxed_in": "r²SCAN", "starting_structure": "a guess, made by putting other elements into another crystal's structure, and relaxing or resizing it with learned potentials"}, "values": {"filled_shells": {"Mo 4d": {"electrons_per_atom": 3.8, "centre_eV": -3.59, "lower_mark_eV": -4.4, "upper_mark_eV": -2.3}, "N 2p": {"electrons_per_atom": 4.2, "centre_eV": -2.15, "lower_mark_eV": -4.1, "upper_mark_eV": -0.6}}, "shares_within_0.3_eV_of_the_valence_band_top_percent": {"N 2p": 90, "Sr 4d": 6, "Mo 4d": 1, "the rest": 3}, "shares_within_0.3_eV_of_the_conduction_band_bottom_percent": {"Mo 4d": 50, "N 2p": 23, "Sr 4d": 20, "the rest": 7}, "shares_of_the_highest_filled_state_percent": {"N 2p": 93, "Sr 4d": 4, "Mo 4d": 1, "the rest": 3}, "shares_of_the_lowest_empty_state_percent": {"Mo 4d": 62, "N 2p": 16, "Sr 4d": 11, "the rest": 11}}, "ground_state": {"method": "r²SCAN", "program": "our DFT code", "energy_above_hull_meV_per_atom": 0, "magnetic_order": "none"}, "notes_on_the_results": {"notes": ["The remaining notes are on the crystal's structure and ground state.", "The crystal's relaxation moved far from the starting structure.", "The crystal's relaxation began in space group C2 with 11 atoms in the primitive cell, and ended within 0.03 Å of the higher symmetry of space group Imm2."]}, "run_times": {"this_property": ["Our DFT code, r²SCAN single point with density of states, 2 runs (11 atoms, 7×7×7 k-mesh, 16×16×16 k-mesh for the density of states): 64 to 78 s each on 16 vCPUs (AMD EPYC).", "Of these, the runs added for the analysis of the shells (methods run: r²SCAN) used 21 vCPU-minutes.", "Of these, the runs added for the analysis of the band edges (methods run: r²SCAN) used 17 vCPU-minutes.", "A calculation may also rest on runs that weren't added for it."]}}